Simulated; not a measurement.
{"property": "segregation of a dopant, solute or vacancy to a planar fault", "host": "Pt", "host_structure": "fcc", "fault": "intrinsic stacking fault on (1 1 1)", "guest": "interstitial F", "series": ["Interstitials at the intrinsic stacking fault on (1 1 1) in fcc Pt"], "definition": "A segregation energy is that of the cell with the guest at a site, less that with it at the reference, 9.7 Å from the fault's middle. A negative one means that the fault binds the guest.", "method": "r²SCAN, with plane waves and PAW, in a fixed periodic cell of 132 sites, in which the faults lie 25 Å apart and the guest 9.7 Å from its images. The learned potential PET-MAD, which knows no charge, relaxed 11 starts, in the empty spheres near the fault and far from it. r²SCAN relaxed every atom from 6 starts, among them the potential's lowest forms, keeping each start's symmetry. The plane waves faded out smoothly about a cutoff of 570 eV, with Gaussian smearing of 0.2 eV, and energies are taken to zero width. It was relaxed on 4×4×1 k-points, and its energy is on 7×7×2. The DFT code's search for lower electronic states ran on each final structure, on the coarser mesh, and included magnetic ones. PBEsol and RPBE repeated the main sites as single points on r²SCAN's structures, at 510 and 510 eV. The structures were scaled by 0.994 for PBEsol and 1.013 for RPBE, which brings the pure host to that functional's own volume. There is no spin–orbit coupling, and no vibration or temperature. Neighbours are listed out to 3.40 Å, or to 1.22 times the nearest one's distance if that is more.", "known_errors": "These segregation energies haven't been checked against measurements. Wider or longer cells, or denser k-meshes, moved the energies of ten substitutional solutes in nonmagnetic elemental metals by 0.005 eV (5%) on average, and at most by 0.02. Larger cells weren't tried in compounds. A search with three times the starts and no symmetry changed one of 13 cases drawn at random, none of them an interstitial, by over 0.01 eV. That was Ni in TiN, by 0.06, which can leave its site in several directions. A metal's expansion is an estimate, corrected by the finer mesh's stress and a guessed stiffness, and can differ by 0.05 Å from its relaxed structure's.", "segregation_energy_on_the_lowest_site_found_in_the_fault's_own_layers_eV": {"r2SCAN": -1.14, "PBEsol": -0.847, "RPBE": -0.948}, "agreement": "The methods agree on the sign. They span 0.293, or 30% of their mean size.", "sites": [{"height_ang": 0.0, "segregation_energy_eV": {"r2SCAN": -0.682}, "r2SCAN": {"neighbours_ang": "6 Pt at 2.303, 6 Pt at 3.289", "bader_charge_e": -0.67, "segregation_on_the_coarser_mesh_eV": -0.695}}, {"height_ang": 1.12, "segregation_energy_eV": {"r2SCAN": -1.14, "PBEsol": -0.847, "RPBE": -0.948}, "r2SCAN": {"neighbours_ang": "3 Pt at 2.191, 1 Pt at 2.494, 1 Pt at 2.523, 3 Pt at 2.978", "bader_charge_e": -0.65, "segregation_on_the_coarser_mesh_eV": -1.103}}, {"height_ang": -3.98, "segregation_energy_eV": {"r2SCAN": -0.095}, "r2SCAN": {"neighbours_ang": "3 Pt at 2.099, 1 Pt at 2.140, 3 Pt at 3.142, 3 Pt at 3.246, 6 Pt at 3.280", "bader_charge_e": -0.63, "segregation_on_the_coarser_mesh_eV": -0.06}}, {"height_ang": -9.69, "role": "the reference", "stands_at_eV": 0.0, "r2SCAN": {"neighbours_ang": "3 Pt at 2.102, 1 Pt at 2.110, 3 Pt at 3.163, 6 Pt at 3.249, 3 Pt at 3.296", "bader_charge_e": -0.63}}, {"height_ang": 11.98, "segregation_energy_eV": {"r2SCAN": 0.017}, "r2SCAN": {"neighbours_ang": "3 Pt at 2.100, 1 Pt at 2.113, 3 Pt at 3.159, 6 Pt at 3.254, 3 Pt at 3.287", "bader_charge_e": -0.63, "segregation_on_the_coarser_mesh_eV": 0.02}}], "relaxation_volume_at_the_reference_from_the_cell's_pressure_r2SCAN_ang3": 16.1, "clean_fault_r2SCAN": {"energy_mJ_per_m2": 336, "expansion_along_the_normal_ang": 0.08, "volume_for_each_site_ang3": 15.36}, "perfect_crystal_r2SCAN": {"space_group": "Fm-3m (225)", "unstrained_cell_to_which_the_indices_refer": {"a_ang": 3.942, "b_ang": 3.942, "c_ang": 3.942, "alpha": 90.0, "beta": 90.0, "gamma": 90.0}, "bulk_modulus_at_fixed_shape_and_sites_GPa": 271}, "structures_r2SCAN": {"about": "The atoms are those nearest the guest, in Å from it, with z along the fault's normal.", "cell_ang": [[8.361, -4.827, 0.0], [0.0, 9.655, 0.0], [0.0, 0.0, 25.116]], "at_a_height_of_1.12_ang": ["F 0.000 0.000 0.000", "Pt 1.783 1.274 0.020", "Pt 0.212 -2.181 0.020", "Pt -1.994 0.907 0.020", "Pt 0.000 0.000 -2.494", "Pt 0.000 0.000 2.523", "Pt -2.463 -1.674 0.048", "Pt 2.681 -1.296 0.048", "Pt -0.218 2.970 0.048", "Pt 2.754 0.026 -2.325", "Pt -1.354 -2.398 -2.325", "Pt -1.400 2.372 -2.325", "Pt 1.329 2.429 -2.338", "Pt 1.439 -2.366 -2.338", "Pt -2.769 -0.063 -2.338", "Pt 2.757 0.058 2.383", "Pt -1.328 -2.417 2.383", "Pt -1.429 2.359 2.383", "Pt 1.364 2.422 2.385", "Pt 1.415 -2.392 2.385", "Pt -2.780 -0.030 2.385", "Pt -2.991 3.318 0.051", "Pt 1.301 -4.532 0.033", "Pt 1.416 0.820 -4.674", "Pt 0.002 -1.636 -4.674", "Pt -1.418 0.816 -4.674", "Pt -1.402 -0.819 4.716", "Pt -0.008 1.624 4.716", "Pt 1.410 -0.805 4.716"], "at_the_reference": ["F 0.000 0.000 0.000", "Pt 1.709 0.987 -0.724", "Pt 0.000 -1.973 -0.724", "Pt -1.709 0.987 -0.724", "Pt 0.000 0.000 2.110", "Pt -2.687 -1.552 -0.612", "Pt 2.687 -1.552 -0.612", "Pt 0.000 3.103 -0.612", "Pt 1.404 2.387 1.700", "Pt 2.769 0.023 1.700", "Pt -1.365 -2.409 1.700", "Pt 1.365 -2.409 1.700", "Pt -2.769 0.023 1.700", "Pt -1.404 2.387 1.700", "Pt -1.373 -0.792 -2.889", "Pt 0.000 1.585 -2.889", "Pt 1.373 -0.792 -2.889", "Pt -1.442 -0.833 4.125", "Pt 0.000 1.665 4.125", "Pt 1.442 -0.833 4.125", "Pt 1.387 -4.185 -0.597", "Pt -2.931 3.293 -0.597", "Pt 2.898 1.673 -2.963", "Pt 0.000 -3.347 -2.963", "Pt -2.898 1.673 -2.963", "Pt -4.143 -2.392 1.698", "Pt 0.000 4.784 1.698", "Pt 4.143 -2.392 1.698", "Pt 4.133 -0.749 -2.896", "Pt -2.715 -3.204 -2.896"]}, "run_times": ["r²SCAN relaxation of the perfect crystal, in the DFT code (1 atoms): 16 s on 8 vCPUs (AMD EPYC).", "r²SCAN relaxation of a fault, with single points of it and of the perfect crystal, in the DFT code (11 atoms): 445 s on 16 vCPUs (AMD EPYC).", "a search of a guest's sites and forms on the learned potential PET-MAD (132 atoms): 94 s on 16 vCPUs (AMD EPYC).", "r²SCAN runs of the wide cell without a guest, in the DFT code, 2 runs (132 atoms): 51 to 540 s each on 16 vCPUs (AMD EPYC).", "r²SCAN relaxation and single point of a guest at one site, in the DFT code, 6 runs (133 atoms): 1,570 to 3,555 s each on 16 vCPUs (Intel Xeon 6975P-C).", "PBEsol search for the perfect crystal's volume, in the DFT code (1 atoms): 5 s on 8 vCPUs (AMD EPYC).", "PBEsol single points on r²SCAN's structures, in the DFT code, 2 runs (133 atoms): 724 to 896 s each on 16 vCPUs (AMD EPYC, Intel Xeon).", "RPBE search for the perfect crystal's volume, in the DFT code (1 atoms): 5 s on 8 vCPUs (AMD EPYC).", "RPBE single points on r²SCAN's structures, in the DFT code, 2 runs (133 atoms): 685 to 799 s each on 16 vCPUs (AMD EPYC)."]}